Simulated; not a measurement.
{"material": "amorphous Al₆₅Si₂₃La₁₂ oxide", "family": "silicate, aluminate and oxynitride glasses", "design": {"Al": 65, "Mg": 0, "Sr": 0, "La": 12, "Y": 0, "Sc": 0, "Ta": 0, "Ti": 0, "nitrogen": 0}, "nominal_atomic_percent": {"Al": 24.86, "Si": 8.79, "La": 4.59, "O": 61.76}, "method": "One small cell of this glass, which a learned potential quenched from the melt. r²SCAN in the DFT code relaxed the atoms without spin, in a cell whose volume the potential had set, and HSE06 was run on the result. A gap lies between a cell's highest filled and lowest empty levels at Γ, so tail and defect states count. The formation energy is from the elements' crystals and O₂ and N₂ molecules, with no correction. The quench is many orders of magnitude faster than any real melt's, and the glass has no hydrogen or pores, so a deposited film may be denser or lighter. This composition may crystallise or unmix when it is really melted.", "check_against_measurements": "None of these values has been checked against measurements.", "atoms_in_the_cell": {"Al": 20, "La": 4, "O": 50, "Si": 7}, "shows_crystalline_order": false, "formation_energy_ev_per_atom": -3.167, "r2scan_gap_ev": 3.619, "hse06_gap_ev": 5.148, "relaxation": {"converged": true, "steps": 6, "energy_change_ev": -0.073, "largest_force_left_ev_per_angstrom": 0.055}, "structure_from_the_learned_potential": {"cubic_cell_side_angstrom": 10.159, "positions_angstrom": {"Al": [[6.25, 1.193, 8.317], [4.561, 8.805, 9.759], [8.547, 4.552, 9.272], [3.464, 0.874, 4.397], [4.837, 1.798, 2.187], [1.721, 9.491, 8.446], [5.889, 9.739, 4.424], [8.741, 0.42, 6.098], [9.174, 6.741, 5.745], [1.43, 8.987, 5.4], [8.568, 9.686, 1.126], [4.386, 9.199, 6.884], [1.109, 6.146, 8.911], [8.503, 3.468, 6.283], [2.017, 6.093, 5.872], [5.079, 6.683, 5.249], [5.864, 5.913, 0.082], [6.481, 6.831, 7.773], [3.813, 4.087, 4.281], [8.725, 8.863, 3.729]], "La": [[0.371, 1.562, 3.36], [7.546, 4.868, 3.392], [1.515, 2.842, 7.08], [1.962, 8.467, 1.836]], "O": [[9.037, 3.523, 7.929], [2.094, 4.797, 4.567], [4.666, 0.17, 5.588], [2.597, 4.535, 2.139], [6.855, 3.452, 5.578], [6.389, 2.633, 2.158], [8.044, 3.71, 0.583], [9.836, 5.6, 9.605], [8.599, 8.938, 9.713], [7.44, 0.62, 7.219], [5.633, 7.935, 6.547], [2.379, 6.051, 10.119], [4.994, 9.949, 8.422], [0.038, 4.01, 3.035], [1.665, 5.321, 7.411], [2.531, 9.233, 6.876], [4.01, 1.49, 0.664], [7.103, 5.588, 9.013], [5.429, 7.34, 9.201], [2.812, 8.916, 9.74], [0.72, 7.306, 5.708], [7.331, 8.905, 2.173], [9.399, 2.069, 5.651], [1.941, 1.101, 8.876], [8.977, 5.02, 5.565], [4.08, 3.643, 5.99], [2.056, 1.66, 5.245], [4.612, 4.769, 0.401], [7.605, 9.982, 4.641], [3.408, 7.012, 5.542], [5.785, 5.499, 6.709], [9.826, 9.221, 2.314], [2.351, 9.582, 3.966], [3.805, 2.513, 3.471], [4.779, 8.462, 1.337], [2.367, 3.345, 9.964], [8.623, 1.258, 1.557], [1.54, 1.107, 1.371], [5.685, 2.833, 7.866], [5.157, 5.259, 4.084], [0.663, 7.912, 8.678], [8.402, 7.494, 7.332], [6.462, 6.45, 1.7], [8.382, 7.221, 4.256], [5.626, 7.965, 3.869], [4.934, 0.358, 3.17], [1.101, 6.587, 2.818], [6.773, 1.345, 9.988], [9.942, 9.812, 7.506], [9.963, 9.659, 4.933]], "Si": [[6.01, 7.934, 2.248], [5.594, 3.813, 6.592], [7.457, 2.257, 0.952], [3.021, 4.688, 0.545], [1.297, 5.023, 3.058], [9.301, 8.533, 8.332], [2.473, 1.711, 0.185]]}}, "structure_relaxed_by_dft": {"cubic_cell_side_angstrom": 10.159, "positions_angstrom": {"Al": [[6.272, 1.206, 8.308], [4.56, 8.803, 9.748], [8.552, 4.544, 9.279], [3.471, 0.88, 4.411], [4.823, 1.813, 2.182], [1.732, 9.488, 8.44], [5.896, 9.746, 4.389], [8.749, 0.425, 6.091], [9.182, 6.739, 5.76], [1.434, 8.977, 5.415], [8.555, 9.706, 1.131], [4.416, 9.208, 6.879], [1.106, 6.131, 8.925], [8.474, 3.453, 6.293], [2.033, 6.075, 5.891], [5.084, 6.685, 5.24], [5.857, 5.898, 0.072], [6.473, 6.814, 7.767], [3.806, 4.096, 4.273], [8.727, 8.868, 3.74]], "La": [[0.39, 1.556, 3.357], [7.54, 4.846, 3.415], [1.42, 2.804, 7.108], [1.962, 8.455, 1.844]], "O": [[9.014, 3.502, 7.935], [2.091, 4.801, 4.566], [4.69, 0.168, 5.576], [2.578, 4.53, 2.137], [6.849, 3.419, 5.533], [6.381, 2.641, 2.169], [8.035, 3.717, 0.597], [9.84, 5.58, 9.619], [8.614, 8.963, 9.712], [7.464, 0.632, 7.22], [5.658, 7.941, 6.529], [2.37, 6.054, 10.135], [5.006, 9.949, 8.418], [0.03, 4.011, 3.048], [1.633, 5.299, 7.414], [2.557, 9.225, 6.879], [4.003, 1.516, 0.663], [7.099, 5.578, 9.001], [5.399, 7.319, 9.177], [2.814, 8.931, 9.75], [0.734, 7.294, 5.717], [7.318, 8.912, 2.17], [9.415, 2.082, 5.653], [1.944, 1.105, 8.869], [8.928, 5.024, 5.577], [4.091, 3.661, 5.972], [2.054, 1.645, 5.28], [4.603, 4.757, 0.418], [7.61, 10.003, 4.621], [3.416, 6.998, 5.543], [5.824, 5.497, 6.667], [9.816, 9.248, 2.329], [2.347, 9.586, 3.971], [3.783, 2.514, 3.474], [4.78, 8.458, 1.32], [2.344, 3.351, 9.967], [8.603, 1.272, 1.581], [1.545, 1.107, 1.361], [5.73, 2.844, 7.839], [5.153, 5.269, 4.056], [0.682, 7.91, 8.696], [8.43, 7.505, 7.342], [6.467, 6.449, 1.686], [8.388, 7.223, 4.274], [5.623, 7.969, 3.848], [4.916, 0.369, 3.16], [1.085, 6.589, 2.827], [6.779, 1.344, 9.986], [9.989, 9.818, 7.521], [9.967, 9.648, 4.956]], "Si": [[6.012, 7.93, 2.229], [5.602, 3.808, 6.561], [7.444, 2.265, 0.96], [3.006, 4.686, 0.547], [1.287, 5.025, 3.064], [9.329, 8.544, 8.339], [2.472, 1.72, 0.182]]}}, "run_times": ["a learned potential's quench at 7 K/ps in LAMMPS, 4 melts to a run, 4 runs (400 atoms): 3,576 to 4,185 s each on 4 vCPUs (AMD EPYC).", "a learned potential's quench of 6 small cells in LAMMPS (81 atoms): 307 s on 4 vCPUs (AMD EPYC).", "r²SCAN relaxation, 6 runs (81 atoms): 26 to 65 s each on 16 vCPUs (AMD EPYC, Intel Xeon).", "r²SCAN single point, 6 runs (81 atoms): 6 to 24 s each on 16 vCPUs (AMD EPYC, Intel Xeon).", "HSE06 single point, 6 runs (81 atoms): 13 to 32 s each on 16 vCPUs (AMD EPYC, Intel Xeon)."]}